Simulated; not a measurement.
{"formula": "Rb2ScF5", "space_group": "C2/m", "property": "effective masses", "method": {"name": "r²SCAN without spin–orbit coupling or phonons, as the bare bands' conductivity masses, averaged over each edge's carriers at 300 K", "program": "The DFT code and BoltzTraP2 26.3.1"}, "notes": ["A carrier's mass is the harmonic mean over directions.", "The distance to the next band is the least at one k-point, among the states within 0.1 eV of the edge.", "Values are capped at 50 mₑ. A heavier mass is only rough, and the interpolation's noise can make it far too light.", "Coordinates of k are in the reciprocal axes of the conventional cell.", "The remaining notes are on the crystal's structure and ground state.", "The gap of a halide in r²SCAN is typically 25 to 35% too narrow, by our tests."], "caution": "Some of these results are doubtful; see the notes after them.", "values": {"electron_mass_mₑ": 6.2, "electron_masses_by_direction_mₑ": {"along b": 2.1, "at 25° from the normal to the ab plane": "over 50", "at 4° from [10−1]": "over 50"}, "electron_density_of_states_mass_mₑ": 10, "effective_density_of_conduction_states_at_300_K_per_cm3": 8.4e+20, "conduction_bottom_at": "Γ", "distance_to_the_next_conduction_band_eV": 0.17, "hole_mass_mₑ": 32, "hole_masses_by_direction_mₑ": {"at 11° from c": 24, "along b": 29, "at 11° from the normal to the bc plane": "over 50"}, "hole_density_of_states_mass_mₑ": 32, "effective_density_of_valence_states_at_300_K_per_cm3": 4.5e+21, "valence_top_at": "near k = (0.75, 0.46, −0.14)", "distance_to_the_next_valence_band_eV": 0.0}, "structure": {"cell": {"a": 13.845, "b": 5.989, "c": 7.643, "beta": 119.1}, "sites": [["Rb", "4i", 0.0239, 0, 0.7535], ["Rb", "4i", 0.3331, 0, 0.7268], ["Sc", "4i", 0.3136, 0, 0.2197], ["F", "4e", 0.25, 0.25, 0], ["F", "4i", 0.1616, 0, 0.1941], ["F", "4i", 0.4415, 0, 0.1674], ["F", "8j", 0.1349, 0.2602, 0.5783]], "relaxed_in": "r²SCAN", "starting_structure": "a guess, made by putting other elements into another crystal's structure, and relaxing or resizing it with learned potentials"}, "ground_state": {"method": "r²SCAN", "program": "dft", "energy_above_hull_meV_per_atom": 0, "magnetic_order": "none"}, "notes_on_the_results": {"notes": ["Electrons, whose edge lies at Γ: 2.14 mₑ along b, 71 at 25° from the normal to the ab plane and 830 at 4° from [10−1], with a harmonic mean of 6.22. Their density-of-states mass, with all bands and valleys, is 10.4 mₑ. At the edge's own wavevector, the next band lies 0.24 eV higher. Among the states within 0.1 eV of the edge, that vertical distance falls to about 0.17 eV.", "Holes, whose edge lies at a point near k = (0.75, 0.46, −0.14): 24.2 mₑ at 11° from c, 28.8 along b and 60 at 11° from the normal to the bc plane, with a harmonic mean of 32.3. Their density-of-states mass, with all bands and valleys, is 31.6 mₑ. At the edge's own wavevector, the next band lies 0.04 eV lower. Among the states within 0.1 eV of the edge, that vertical distance falls to zero.", "A check of the slopes at some points suggests that the interpolation makes the holes about 10% too heavy."], "on_the_method": {"known_error": "We have no test on bands as narrow as its electrons' and holes', whose masses depend strongly on the functional, and whose real carriers often hop as small polarons."}}, "run_times": {"this_property": ["r²SCAN single point with band energies, 4 runs (16 atoms, 36 k-points): from 4 s (bands at 59 k-points) to 43 s (bands at 320 k-points) on 16 vCPUs, summing to 77 s.", "r²SCAN single point with band energies, 2 runs (16 atoms, 36 k-points): 7 s (bands at 7 k-points) and 7 s (bands at 1 k-point) on 4 vCPUs (Intel Xeon).", "BoltzTraP2, band interpolation and Boltzmann transport (16 atoms, 16 bands, 323 irreducible k-points): 10 s on 4 vCPUs (AMD EPYC).", "Together these used 22 vCPU-minutes."]}}